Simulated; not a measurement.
{"material": "amorphous Si₂₀Ge₈Te₇₂", "family": "chalcogenide glasses", "design": {"Ge": 8, "As": 0, "Sb": 0, "Si": 20, "Ga": 0, "chalcogens": {"Te": 100}}, "nominal_atomic_percent": {"Si": 20, "Ge": 8, "Te": 72.0}, "method": "One small cell of this glass, which a learned potential quenched from the melt. r²SCAN-D3 in the DFT code relaxed the atoms without spin, in a cell whose volume the potential had set, and HSE06 was run on the result. A gap lies between a cell's highest filled and lowest empty levels at Γ. The gap without tail states leaves about four orbitals per hundred atoms out of each band. The formation energy is from the elements' crystals, with no correction. The quench is many orders of magnitude faster than any real melt's, and the glass has no hydrogen or pores, so a deposited film may be denser or lighter. This composition may crystallise or unmix when it is really melted. In tests r²SCAN-D3 lowered the potential's resting cells by 20 to 75 meV/atom, so the potential's structures are approximate.", "check_against_measurements": "None of these values has been checked against measurements.", "atoms_in_the_cell": {"Ge": 6, "Si": 16, "Te": 57}, "shows_crystalline_order": false, "formation_energy_ev_per_atom": 0.031, "r2scan_gap_ev": 0.83, "r2scan_gap_without_tail_states_ev": 1.238, "hse06_gap_ev": 1.211, "hse06_gap_without_tail_states_ev": 1.618, "relaxation": {"converged": true, "steps": 13, "energy_change_ev": -2.183, "largest_force_left_ev_per_angstrom": 0.041}, "structure_from_the_learned_potential": {"cubic_cell_side_angstrom": 14.243, "positions_angstrom": {"Ge": [[8.751, 11.668, 0.497], [6.049, 11.37, 8.865], [9.031, 12.285, 10.719], [8.363, 9.34, 6.105], [9.767, 10.477, 9.175], [13.116, 3.921, 1.689]], "Si": [[4.353, 5.567, 13.107], [12.024, 3.103, 7.392], [13.809, 14.237, 10.391], [12.048, 10.656, 1.534], [2.095, 12.064, 9.764], [2.875, 13.404, 11.571], [5.246, 4.191, 5.702], [2.821, 8.189, 11.131], [8.522, 13.029, 6.844], [9.311, 8.191, 0.566], [2.401, 3.146, 1.208], [2.435, 4.767, 2.876], [9.939, 5.085, 0.095], [8.011, 2.423, 6.058], [5.764, 12.872, 13.002], [0.429, 0.686, 8.321]], "Te": [[9.016, 0.403, 4.965], [1.081, 9.102, 0.457], [9.536, 3.467, 7.804], [1.456, 2.936, 8.659], [3.149, 13.882, 3.172], [10.65, 13.219, 12.509], [10.07, 6.466, 2.248], [10.565, 11.541, 6.909], [5.808, 2.275, 7.294], [0.004, 11.619, 0.757], [2.82, 3.673, 5.1], [3.467, 11.924, 13.538], [7.058, 10.972, 11.934], [3.428, 9.938, 9.293], [12.277, 9.08, 3.483], [0.339, 1.788, 1.625], [2.054, 8.056, 4.733], [2.048, 4.484, 13.317], [12.745, 0.789, 6.679], [0.21, 5.926, 2.695], [4.288, 1.462, 1.393], [12.274, 4.583, 13.533], [0.49, 8.444, 12.079], [8.494, 3.019, 0.22], [4.058, 6.633, 2.464], [6.573, 7.827, 4.715], [12.921, 4.814, 5.771], [5.762, 4.988, 0.889], [13.644, 11.037, 4.844], [13.146, 3.693, 9.655], [5.061, 0.389, 11.32], [11.655, 8.874, 9.894], [10.462, 1.437, 1.331], [10.372, 6.672, 8.786], [10.479, 12.355, 2.471], [3.557, 10.334, 5.298], [2.943, 6.042, 9.749], [5.192, 4.801, 10.872], [11.61, 1.102, 10.889], [13.862, 11.707, 10.284], [5.451, 6.46, 6.82], [4.506, 8.101, 12.983], [8.052, 14.104, 9.086], [4.063, 11.31, 2.739], [6.99, 13.657, 0.78], [1.053, 0.742, 12.285], [7.539, 9.046, 8.727], [10.284, 7.373, 6.133], [0.155, 8.867, 6.659], [11.193, 9.49, 13.699], [6.391, 11.888, 6.117], [2.2, 13.298, 7.542], [7.475, 9.523, 1.596], [8.71, 6.717, 12.839], [11.291, 3.153, 3.407], [7.199, 3.866, 4.122], [0.043, 6.209, 7.859]]}}, "structure_relaxed_by_dft": {"cubic_cell_side_angstrom": 14.243, "positions_angstrom": {"Ge": [[8.659, 11.713, 0.303], [6.003, 11.837, 8.662], [8.992, 12.223, 10.817], [8.412, 9.944, 5.888], [9.859, 10.614, 9.158], [13.197, 4.061, 1.672]], "Si": [[4.5, 5.377, 13.117], [12.254, 3.297, 7.604], [13.669, 14.048, 10.394], [11.914, 10.674, 1.422], [1.922, 11.907, 9.762], [2.706, 13.251, 11.57], [5.301, 4.219, 5.866], [2.845, 8.012, 11.129], [8.735, 13.254, 6.817], [9.091, 8.16, 0.411], [2.487, 3.042, 1.385], [2.535, 4.74, 3.006], [9.993, 5.126, 14.075], [8.149, 2.592, 6.219], [5.645, 12.859, 12.935], [0.394, 0.584, 8.355]], "Te": [[9.269, 0.692, 5.042], [0.876, 9.102, 0.276], [9.701, 3.299, 8.132], [1.609, 2.711, 8.914], [2.458, 13.635, 3.101], [10.461, 13.204, 12.677], [9.748, 6.378, 2.06], [10.784, 11.841, 7.052], [5.992, 2.395, 7.539], [14.06, 11.609, 0.44], [2.896, 3.683, 5.305], [3.456, 11.67, 13.404], [6.882, 10.962, 11.733], [3.295, 9.808, 9.336], [12.424, 9.223, 3.397], [0.305, 1.842, 1.731], [2.066, 8.136, 5.257], [2.29, 4.131, 13.338], [12.974, 1.114, 6.513], [0.351, 5.989, 2.761], [4.23, 1.323, 1.974], [12.425, 4.817, 13.516], [0.462, 7.985, 11.987], [8.654, 3.042, 13.741], [4.346, 6.427, 2.555], [7.285, 7.545, 5.112], [13.224, 5.345, 6.391], [5.902, 4.758, 0.903], [13.768, 11.321, 4.596], [13.387, 3.44, 9.905], [4.825, 0.376, 11.315], [11.603, 8.725, 9.499], [10.209, 1.434, 1.264], [9.995, 6.635, 8.711], [10.358, 12.443, 2.308], [4.01, 10.042, 5.134], [3.105, 5.847, 9.722], [5.499, 4.825, 10.882], [11.455, 0.87, 10.89], [13.732, 11.515, 10.375], [5.541, 6.523, 6.992], [4.445, 7.938, 13.07], [7.884, 13.978, 9.136], [3.636, 11.2, 2.628], [6.879, 13.676, 0.68], [0.849, 0.502, 12.34], [7.554, 9.523, 8.479], [10.024, 6.892, 5.963], [14.213, 9.294, 6.616], [11.046, 9.38, 13.677], [6.634, 12.212, 5.853], [2.024, 13.082, 7.494], [7.334, 9.596, 1.411], [8.709, 6.682, 12.566], [11.114, 3.314, 3.087], [7.267, 3.973, 4.286], [0.083, 6.787, 8.49]]}}, "run_times": ["a learned potential's quench at 0.5 K/ps in LAMMPS, 4 melts to a run, 4 runs (400 atoms): 3,662 to 5,828 s each on 4 vCPUs (AMD EPYC, Intel Xeon).", "a learned potential's quench of 6 small cells in LAMMPS (79 atoms): 220 s on 4 vCPUs (AMD EPYC).", "r²SCAN-D3 relaxation, 6 runs (79 to 81 atoms): 145 to 619 s each on 16 vCPUs (AMD EPYC, Intel Xeon).", "r²SCAN-D3 single point, 6 runs (79 to 81 atoms): 13 to 32 s each on 16 vCPUs (AMD EPYC, Intel Xeon).", "HSE06 single point, 6 runs (79 to 81 atoms): 28 to 54 s each on 16 vCPUs (AMD EPYC, Intel Xeon)."]}